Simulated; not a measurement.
{"property": "how strain changes a point defect's energies", "host": "wurtzite GaN", "formula": "GaN", "defect": "Ca on a site of Ga paired with Cd on a site of Ga", "symbol": "Ca_Ga–Cd_Ga", "method": "Plane-wave PAW DFT, in a supercell of 300 sites with one k-point at Γ, Gaussian smearing of 0.01 eV and no symmetry, at 0 K and without vibrations, dispersion or spin–orbit coupling. Each charge starts from its own lowest site, structure and spin, which a search of many sites, rebonded shapes and random moves had found in r²SCAN and HSE06, without strain and with an older build. HSE06 relaxed the atoms to 0.005 eV/Å without strain, and to 0.01 at each strain of the series. DD-r²SCAN, r²SCAN and HSEsol each moved the atoms again, without strain. Each method has its own lattice and elastic constants, and its cutoff's middle is 510 eV in HSE06, 570 eV in DD-r²SCAN, 570 eV in r²SCAN and 570 eV in HSEsol. DD-r²SCAN is a dielectric-dependent global hybrid on r²SCAN, whose 18.4% of exact exchange is the inverse of r²SCAN's optical permittivity. G₀W₀ gives only the slope of the host's gap, on r²SCAN's orbitals and lattice and among 6×6×2 k-points, and warned that its gap or screening isn't converged. Each relaxed cell was searched for lower electronic states, with an open shell's net spin held. A strained one starts from the unstrained structure and magnetic order, so another form may come lower under strain. Dipoles come from the stress less the perfect supercell's, averaged over the defect's own symmetry. Charged formation energies have Kumagai and Oba's correction, with r²SCAN's static permittivity and its slope in the strain. Their dipoles take the band edge's own slope, in place of the program's estimated offset.", "known_error": "Against measurements, and as a share of their mean size, HSE06 missed the volumes of 12 dopants in Si, Ge, GaAs and diamond by 20% on average, the pressure shifts of 16 levels in Si, Ge, GaAs and InP by 19%, and the traceless dipoles of 6 defects in Si and diamond by 26%, with every clear sign right. Most of those levels' shifts are largely the band's own. No other host was checked, and so no oxide or nitride.", "definitions": "Strain and stress are positive in tension. The conventional cell's a lies along x and its b in the plane of x and y, and tensors are listed as xx, yy, zz, yz, xz and xy. The elastic dipole is minus the formation energy's slope in the strain, with the atoms' chemical potentials fixed. The relaxation volume is that energy's slope in the pressure, where 1 Å³ is 6.24 meV/GPa. It's the crystal's change of volume at a fixed number of sites. An atom's listed neighbours are only its nearest, and may leave out bonds that are over about a tenth longer. A charged defect's values depend on where its electrons go, and have the Fermi level tied to the valence band's top unless they name the conduction band. Where a strain splits either edge, dipoles and slopes take its mean, while the series takes the highest valence state and the lowest conduction one. Under biaxial strain the crystal is a film on the named plane with a free face, and under uniaxial stress a bar along the named direction with free sides, both by linear elasticity. Slopes are for the printed orientation under each equivalent plane or direction. The series takes at each sign the one that lowers the energy most, as if the defect could turn. Each charge is oriented and turned by itself, so the difference of two charges' printed slopes needn't be a level's. The values hold only for the printed form and its copies under the host's symmetry. Any form on an unlike site or along an unlike bond (basal instead of along c, or the reverse) wasn't strained, though it can lie close in energy and have slopes of the other sign.", "notes": ["At the charge +1: Another spin lay close in the search, so the spin is uncertain.", "At the charge 0: Another spin lay close in the search, so the spin is uncertain.", "By the search it can also take the charge -2, at which it wasn't strained.", "r²SCAN has no value for the charge +1, since a carrier spread over the supercell.", "r²SCAN has no value for the charge 0, since its spin was shared out differently."], "host_crystal": {"space_group": "P6_3mc", "a_b_c_Å": {"HSE06": [3.185, 3.185, 5.178], "DD-r²SCAN": [3.171, 3.171, 5.157], "r²SCAN": [3.184, 3.184, 5.184], "HSEsol": [3.162, 3.162, 5.143]}, "volume_per_atom_Å3": {"HSE06": 11.37, "DD-r²SCAN": 11.23, "r²SCAN": 11.38, "HSEsol": 11.13}, "bulk_modulus_GPa": {"HSE06": 199, "DD-r²SCAN": 209, "r²SCAN": 196, "HSEsol": 210}, "elastic_constants_in_HSE06_GPa": {"C11": 368, "C12": 134, "C13": 96, "C33": 402, "C44": 101, "C66": 117}, "band_gap_eV": {"HSE06": 3.22, "DD-r²SCAN": 3.81, "r²SCAN": 2.37, "HSEsol": 3.33}, "gap_under_pressure_meV_per_GPa": {"HSE06": 38.6, "DD-r²SCAN": 37.6, "r²SCAN": 35.7, "HSEsol": 36.7, "G₀W₀": 46.2}, "dipole_to_add_per_unit_charge_for_the_conduction_band_in_HSE06_eV": [5.9, 5.9, 11.2, 0.0, 0.0, 0.0]}, "states": [{"charge": 1, "net_spin_μB": 1, "structure_in_HSE06": {"point_group_within_0.04_Å": "1", "in_words": "One Ca has 4 N at 2.19 to 2.26 Å and 1 Cd at 3.14 Å, and lies 0.16 Å from a site of Ga, which in the perfect crystal has 4 neighbours at a mean 1.95 Å. One Cd has 4 N at 2.12 to 2.17 Å, and lies on a site of Ga, which in the perfect crystal has 4 neighbours at a mean 1.95 Å. The host's other largest moves are N by 0.43 Å and N by 0.34 Å. The largest moments, in μB, are -0.64 on N, 0.60 on N, 0.33 on N and 0.31 on N.", "nearest_atoms_Å": ["Ca -0.82 0.43 1.27", "Cd 0.82 -0.43 -1.27", "N -0.96 0.58 -1.83", "N 1.13 -0.61 0.86", "N 2.65 0.56 -1.89", "N 0.87 -2.51 -1.89", "N -0.75 2.54 0.70", "N -0.74 0.46 3.50", "N -2.70 -0.65 0.64"]}, "Bader_charges_and_volumes_in_HSE06": "Ca +1.48 e and 11.7 Å³; Cd +1.03 e and 15.2 Å³; the perfect host's Ga +1.69 e and 9.1 Å³; the perfect host's N -1.69 e and 13.7 Å³", "elastic_dipole_eV": {"HSE06": [28.9, 25.7, 20.6, -0.4, 1.8, -2.5], "DD-r²SCAN": [30.4, 26.9, 21.4, -0.4, 1.8, -2.6], "HSEsol": [29.1, 25.6, 20.5, -0.3, 1.9, -2.5]}, "relaxation_volume_Å3": {"HSE06": 20.2, "DD-r²SCAN": 20.1, "HSEsol": 19.1}, "relaxation_volume_with_the_Fermi_level_at_the_conduction_band_Å3": {"HSE06": 26.4, "DD-r²SCAN": 26.2, "HSEsol": 25.0}, "slopes_of_the_formation_energy": {"meV_per_%_of_biaxial_strain": {"(0 0 1)": {"HSE06": -448, "DD-r²SCAN": -469, "HSEsol": -444}}, "meV_per_%_of_strain_under_uniaxial_stress": {"[1 0 0]": {"HSE06": -173, "DD-r²SCAN": -181, "HSEsol": -172}, "[1 1 0]": {"HSE06": -112, "DD-r²SCAN": -117, "HSEsol": -109}, "[0 1 0]": {"HSE06": -170, "DD-r²SCAN": -176, "HSEsol": -166}}}}, {"charge": 0, "net_spin_μB": 0, "structure_in_HSE06": {"point_group_within_0.1_Å": "1", "in_words": "One Ca has 4 N at 2.19 to 2.25 Å, 1 Cd at 3.15 Å and 2 Ga at 3.15 to 3.16 Å, and lies 0.19 Å from a site of Ga, which in the perfect crystal has 4 neighbours at a mean 1.95 Å. One Cd has 4 N at 2.14 to 2.20 Å, and lies on a site of Ga, which in the perfect crystal has 4 neighbours at a mean 1.95 Å. The host's other largest moves are N by 0.44 Å and N by 0.35 Å. The largest moments, in μB, are -0.64 on N and 0.62 on N.", "nearest_atoms_Å": ["Ca -0.84 0.44 1.26", "Cd 0.84 -0.44 -1.26", "N 2.61 0.59 -1.85", "N 0.82 -2.50 -1.85", "N -0.98 0.60 -1.79", "N -0.77 2.56 0.72", "N 1.11 -0.60 0.92", "N -0.76 0.47 3.51", "N -2.72 -0.65 0.67", "Ga -0.80 2.42 -1.18", "Ga -2.47 -0.46 -1.29"]}, "Bader_charges_and_volumes_in_HSE06": "Ca +1.47 e and 11.7 Å³; Cd +1.01 e and 15.2 Å³", "elastic_dipole_eV": {"HSE06": [27.3, 27.3, 19.2, -0.7, 2.0, 0.0], "DD-r²SCAN": [28.7, 28.5, 20.2, -0.6, 2.0, 0.1], "HSEsol": [27.4, 27.4, 19.2, -0.6, 2.0, 0.1]}, "relaxation_volume_Å3": {"HSE06": 19.8, "DD-r²SCAN": 19.8, "HSEsol": 18.8}, "slopes_of_the_formation_energy": {"meV_per_%_of_biaxial_strain": {"(0 0 1)": {"HSE06": -454, "DD-r²SCAN": -474, "HSEsol": -452}}, "meV_per_%_of_strain_under_uniaxial_stress": {"[1 0 0], [1 1 0], [0 1 0]": {"HSE06": -154, "DD-r²SCAN": -160, "HSEsol": -151}}}}, {"charge": -1, "net_spin_μB": 1, "structure_in_HSE06": {"point_group_within_0.04_Å": "m", "in_words": "One Cd has 4 N at 2.15 to 2.19 Å, and lies on a site of Ga, which in the perfect crystal has 4 neighbours at a mean 1.95 Å. One Ca has 4 N at 2.21 to 2.25 Å, 1 Cd at 3.12 Å and 2 Ga at 3.17 Å, and lies on a site of Ga, which in the perfect crystal has 4 neighbours at a mean 1.95 Å. The host's other largest moves are N by 0.41 Å. The largest moments, in μB, are 0.65 on N.", "nearest_atoms_Å": ["Cd 0.77 0.45 -1.28", "Ca -0.77 -0.45 1.28", "N -1.02 -0.59 -1.84", "N 2.57 -0.58 -1.89", "N 0.78 2.52 -1.89", "N 1.13 0.65 0.87", "N -0.81 -2.57 0.68", "N -2.63 0.58 0.68", "N -0.80 -0.46 3.53", "Ga -0.85 -2.40 -1.21", "Ga -2.50 0.46 -1.21"]}, "Bader_charges_and_volumes_in_HSE06": "Cd +1.00 e and 15.2 Å³; Ca +1.46 e and 11.6 Å³", "elastic_dipole_eV": {"HSE06": [25.7, 25.8, 21.4, 0.8, 1.5, -0.1], "DD-r²SCAN": [26.8, 26.9, 22.3, 0.8, 1.4, -0.1], "r²SCAN": [24.4, 24.7, 21.1, 0.9, 1.6, -0.3], "HSEsol": [25.7, 25.8, 21.6, 0.8, 1.4, -0.1]}, "relaxation_volume_Å3": {"HSE06": 19.6, "DD-r²SCAN": 19.4, "r²SCAN": 19.1, "HSEsol": 18.6}, "relaxation_volume_with_the_Fermi_level_at_the_conduction_band_Å3": {"HSE06": 13.4, "DD-r²SCAN": 13.4, "r²SCAN": 13.4, "HSEsol": 12.7}, "slopes_of_the_formation_energy": {"meV_per_%_of_biaxial_strain": {"(0 0 1)": {"HSE06": -412, "DD-r²SCAN": -429, "r²SCAN": -392, "HSEsol": -407}}, "meV_per_%_of_strain_under_uniaxial_stress": {"[1 0 0], [1 1 0]": {"HSE06": -139, "DD-r²SCAN": -144, "r²SCAN": -130, "HSEsol": -136}, "[0 1 0]": {"HSE06": -142, "DD-r²SCAN": -146, "r²SCAN": -137, "HSEsol": -138}}}}], "levels": [{"transition": "(+1/0)", "above_the_valence_band_eV": {"HSE06": 0.12, "DD-r²SCAN": 0.33, "HSEsol": 0.1}, "growth_of_its_distance_from_the_valence_band_meV_per_GPa": {"HSE06": -2, "DD-r²SCAN": -2, "HSEsol": -2}, "growth_of_its_distance_from_the_conduction_band_meV_per_GPa": {"HSE06": 41, "DD-r²SCAN": 40, "HSEsol": 39}}, {"transition": "(0/-1)", "above_the_valence_band_eV": {"HSE06": 0.43, "DD-r²SCAN": 0.69, "HSEsol": 0.38}, "growth_of_its_distance_from_the_valence_band_meV_per_GPa": {"HSE06": -2, "DD-r²SCAN": -2, "HSEsol": -1}, "growth_of_its_distance_from_the_conduction_band_meV_per_GPa": {"HSE06": 40, "DD-r²SCAN": 40, "HSEsol": 38}}], "agreement_of_the_methods": "Each of the defect's volumes and slopes has 3 to 4 methods. Of the 16 that aren't close to zero, they agree on every sign, and their range is a median 5% of the largest size. They agree on the order of the charges' volumes.", "series_in_HSE06": {"hydrostatic_pressure": {"volume_change_%": [-1.5, 0.0, 1.5], "pressure_GPa": [3.09, 0.0, -2.88], "band_gap_eV": [3.341, 3.225, 3.11], "charge_+1": {"change_in_formation_energy_meV": [378, 0, -371], "the_same_at_the_conduction_band_meV": [494, 0, -486], "mean_distance_from_Ca_to_its_4_nearest_N_Å": [2.22, 2.232, 2.244], "mean_distance_from_Cd_to_its_4_nearest_N_Å": [2.143, 2.155, 2.167]}, "charge_0": {"change_in_formation_energy_meV": [372, 0, -366], "mean_distance_from_Ca_to_its_4_nearest_N_Å": [2.22, 2.232, 2.244], "mean_distance_from_Cd_to_its_4_nearest_N_Å": [2.15, 2.162, 2.173]}, "charge_-1": {"change_in_formation_energy_meV": [367, 0, -361], "mean_distance_from_Cd_to_its_4_nearest_N_Å": [2.151, 2.162, 2.174], "mean_distance_from_Ca_to_its_4_nearest_N_Å": [2.212, 2.224, 2.236]}, "(+1/0)_above_the_valence_band_eV": [0.111, 0.117, 0.122], "(0/-1)_above_the_valence_band_eV": [0.421, 0.426, 0.431]}, "biaxial_strain_on_(0 0 1)": {"strain_%": [-2.0, -1.0, 0.0, 1.0, 2.0], "stress_GPa": [-9.77, -4.71, 0.0, 4.37, 8.4], "volume_change_per_unit_strain": 1.52, "band_gap_eV": [3.321, 3.282, 3.225, 3.094, 2.944], "rise_of_the_valence_top_beyond_its_mean_slope_meV": [15, 4, 0, 62, 137], "charge_+1": {"change_in_formation_energy_meV": [848, 436, 0, -397, -801], "the_same_at_the_conduction_band_meV": [944, 493, 0, -528, -1082], "mean_distance_from_Ca_to_its_4_nearest_N_Å": [2.202, 2.216, 2.232, 2.248, 2.266], "mean_distance_from_Cd_to_its_4_nearest_N_Å": [2.127, 2.141, 2.155, 2.17, 2.185]}, "charge_0": {"change_in_formation_energy_meV": [861, 443, 0, -463, -936], "mean_distance_from_Ca_to_its_4_nearest_N_Å": [2.2, 2.216, 2.232, 2.248, 2.266], "mean_distance_from_Cd_to_its_4_nearest_N_Å": [2.134, 2.148, 2.162, 2.176, 2.191]}, "charge_-1": {"change_in_formation_energy_meV": [778, 401, 0, -481, -986], "mean_distance_from_Cd_to_its_4_nearest_N_Å": [2.136, 2.149, 2.162, 2.176, 2.19], "mean_distance_from_Ca_to_its_4_nearest_N_Å": [2.194, 2.208, 2.224, 2.24, 2.256]}, "(+1/0)_above_the_valence_band_eV": [0.13, 0.124, 0.117, 0.051, -0.018], "notes": ["At +2%, (+1/0) lies in the valence band, so the charge +1 isn't stable in the gap there, though the supercell holds it."], "(0/-1)_above_the_valence_band_eV": [0.343, 0.384, 0.426, 0.408, 0.377]}, "uniaxial_stress_along_[1 0 0]_unless_another_is_named": {"strain_%": [-1.0, 0.0, 1.0], "stress_GPa": [-3.15, 0.0, 3.02], "volume_change_per_unit_strain": 0.52, "band_gap_eV": [3.206, 3.225, 3.166], "rise_of_the_valence_top_beyond_its_mean_slope_meV": [39, 0, 36], "charge_+1": {"direction": ["[1 1 0]", null, "[1 0 0]"], "change_in_formation_energy_meV": [141, 0, -149], "the_same_at_the_conduction_band_meV": [122, 0, -208], "mean_distance_from_Ca_to_its_4_nearest_N_Å": [2.227, 2.232, 2.238], "mean_distance_from_Cd_to_its_4_nearest_N_Å": [2.15, 2.155, 2.16]}, "charge_0": {"change_in_formation_energy_meV": [146, 0, -162], "mean_distance_from_Ca_to_its_4_nearest_N_Å": [2.226, 2.232, 2.238], "mean_distance_from_Cd_to_its_4_nearest_N_Å": [2.157, 2.162, 2.166]}, "charge_-1": {"direction": ["[1 0 0]", null, "[0 1 0]"], "change_in_formation_energy_meV": [94, 0, -182], "mean_distance_from_Cd_to_its_4_nearest_N_Å": [2.158, 2.162, 2.167], "mean_distance_from_Ca_to_its_4_nearest_N_Å": [2.218, 2.224, 2.229]}, "(+1/0)_above_the_valence_band_eV": [0.122, 0.117, 0.104], "(0/-1)_above_the_valence_band_eV": [0.373, 0.426, 0.406]}}, "run_times": ["HSE06 relaxation and search for lower states of the perfect supercell, in the DFT code (300 atoms): 44 s on one H100.", "HSE06 relaxation and search for lower states, in the DFT code, 3 runs (300 atoms): 63 to 110 s each on one H100.", "HSE06 relaxations and searches for lower states under strain of the perfect supercell, in the DFT code, 5 runs (300 atoms): 83 to 145 s each on one H200.", "HSE06 relaxations and searches for lower states under strain, in the DFT code, 3 runs (300 atoms): 414 to 531 s each on one H100.", "DD-r²SCAN relaxation and search for lower states of the perfect supercell, in the DFT code (300 atoms): 58 s on one H200.", "DD-r²SCAN relaxation and search for lower states, in the DFT code, 3 runs (300 atoms): 83 to 176 s each on one H100.", "r²SCAN relaxation and search for lower states of the perfect supercell, in the DFT code (300 atoms): 103 s on 32 vCPUs (AMD EPYC).", "r²SCAN relaxation and search for lower states, in the DFT code, 3 runs (300 atoms): 320 to 750 s each on 32 vCPUs (AMD EPYC 9755).", "HSEsol relaxation and search for lower states of the perfect supercell, in the DFT code (300 atoms): 53 s on one H200.", "HSEsol relaxation and search for lower states, in the DFT code, 3 runs (300 atoms): 69 to 107 s each on one H100."]}